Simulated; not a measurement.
{"material": "A monolayer of HfOI₂, of NbOI₂'s type, with 180° walls", "method": "Plane-wave PAW DFT in VASP, with static nuclei and no spin or spin–orbit coupling, for a free-standing layer. The layer's type of structure is assumed, and it may never have been made in that form. The FFT grids are set by hand, so that compared runs share them, and VASP warns wherever one is under its accurate size.", "definitions": "The layer has metal–oxygen chains along x, which halogens bridge along y, in a rectangular cell of 8 atoms. Its polar shift is the metals' along x, from midway between their oxygens. The pairing is the difference between the long and short metal–metal distances along y.", "known_errors": ["These walls weren't checked against measurements. Their energy follows the depth of the polar well, which differs widely between the methods."], "notes_on_the_results": {"doubts": ["No result for r²SCAN+rVV10: The layer has no polar well, and so no wall.", "No result for PBEsol: The layer has no polar well, and so no wall.", "No result for LDA: The layer has no polar well, and so no wall."]}, "run_times": ["r²SCAN+rVV10 relaxation in VASP, 3 runs (8 atoms): 251 to 1,901 s each on 16 vCPUs (AMD EPYC).", "PBEsol relaxation in VASP, 2 runs (8 atoms): 189 to 1,245 s each on 8 vCPUs (AMD EPYC).", "LDA relaxation in VASP, 2 runs (8 atoms): 183 to 1,162 s each on 8 vCPUs (AMD EPYC)."]}